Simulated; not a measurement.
{"formula": "SrCa6O(PO4)4", "space_group": "R-3m", "property": "effective masses", "method": {"name": "r²SCAN without spin–orbit coupling or phonons, as the bare bands' conductivity masses, averaged over each edge's carriers at 300 K", "program": "The DFT code and BoltzTraP2 26.3.1", "known_error": "We have no test on bands as narrow as its holes', whose masses depend strongly on the functional, and whose real carriers often hop as small polarons, while in our tests the electrons' masses of 12 semiconductors were 8% off HSE06's."}, "notes": ["A carrier's mass is the harmonic mean over directions.", "The distance to the next band is the least at one k-point, among the states within 0.1 eV of the edge.", "Values are capped at 50 mₑ. A heavier mass is only rough, and the interpolation's noise can make it far too light.", "Coordinates of k are in the reciprocal axes of the conventional cell.", "The remaining notes are on the crystal's structure and ground state.", "The gap in r²SCAN is typically 20 to 30% too narrow, by our tests."], "values": {"electron_mass_mₑ": 0.64, "electron_masses_by_direction_mₑ": {"in the ab plane": 0.64, "along c": 0.63}, "electron_density_of_states_mass_mₑ": 0.62, "effective_density_of_conduction_states_at_300_K_per_cm3": 1.2e+19, "conduction_bottom_at": "Γ", "distance_to_the_next_conduction_band_eV": 1.12, "hole_mass_mₑ": 15, "hole_masses_by_direction_mₑ": {"in the ab plane": 9.8, "along c": "over 50"}, "hole_density_of_states_mass_mₑ": 26, "effective_density_of_valence_states_at_300_K_per_cm3": 3.4e+21, "valence_top_at": "zone-boundary point k = (0.5, 0, 0.5)", "distance_to_the_next_valence_band_eV": 0.0}, "structure": {"cell": {"a": 7.046, "c": 25.005}, "sites": [["Sr", "3a", 0, 0, 0], ["Ca", "18h", 0.1556, 0.8444, 0.4358], ["P", "6c", 0, 0, 0.1323], ["P", "6c", 0, 0, 0.3177], ["O", "3b", 0, 0, 0.5], ["O", "6c", 0, 0, 0.1942], ["O", "6c", 0, 0, 0.3798], ["O", "18h", 0.1191, 0.8809, 0.1133], ["O", "18h", 0.1186, 0.8814, 0.7039]], "relaxed_in": "r²SCAN", "starting_structure": "a guess, made by putting other elements into another crystal's structure, and relaxing or resizing it with learned potentials"}, "ground_state": {"method": "r²SCAN", "program": "dft", "energy_above_hull_meV_per_atom": 0, "magnetic_order": "none"}, "notes_on_the_results": {"notes": ["The valence band comes within 0.02 eV of its top at Γ too.", "Holes, whose edge lies at the zone-boundary point k = (0.5, 0, 0.5): 9.76 mₑ in the ab plane and 1200 along c, with a harmonic mean of 14.6. Their band comes within 0.02 eV of that edge at Γ, where the gap counts as direct. Their density-of-states mass, with all bands and valleys, is 26.4 mₑ. At the edge's own wavevector, the next band lies 0.20 eV lower. Among the states within 0.1 eV of the edge, that vertical distance falls to zero."]}, "run_times": {"this_property": ["r²SCAN single point with band energies, 5 runs (28 atoms, 36 k-points): from 14 s (bands at 55 k-points) to 51 s (bands at 320 k-points) on 16 vCPUs, summing to 2.3 min.", "r²SCAN single point with band energies (28 atoms, 36 k-points, bands at 1 k-point): 13 s on 4 vCPUs (AMD EPYC).", "BoltzTraP2, band interpolation and Boltzmann transport (28 atoms, 4 bands, 200 irreducible k-points): 3 s on 4 vCPUs (Intel Xeon).", "Together these used 38 vCPU-minutes."]}}